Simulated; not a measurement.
{"material": "amorphous Sb₁₆Ge₈Si₅Se₇₁", "family": "chalcogenide glasses", "design": {"Ge": 8, "As": 0, "Sb": 16, "Si": 5, "Ga": 0, "chalcogens": {"Se": 100}}, "nominal_atomic_percent": {"Sb": 16, "Ge": 8, "Si": 5, "Se": 71.0}, "method": "One small cell of this glass. Two learned potentials were used, both NEPs fitted to r²SCAN-D3. The second is the first, fitted further with 1,739 structures of Sb with S, Se or Te. The second quenched this cell from the melt, at the density of its own larger glasses. The first's quench, which is also among the runs, only gave the glass's own record its density. r²SCAN-D3 in the DFT code relaxed the atoms without spin, with the volume held, and HSE06 was run on the result. A gap lies between a cell's highest filled and lowest empty levels at Γ. The gap without tail states leaves about four orbitals per hundred atoms out of each band. The formation energy is from the elements' crystals, with no correction. The quench is many orders of magnitude faster than any real melt's, and the glass has no hydrogen or pores, so a deposited film may be denser or lighter. This composition may crystallise or unmix when it is really melted. The potentials' structures are approximate, which can leave the gaps a little too narrow, and the second's haven't been compared with measurements.", "check_against_measurements": "None of these values has been checked against measurements.", "atoms_in_the_cell": {"Ge": 6, "Sb": 12, "Se": 55, "Si": 4}, "shows_crystalline_order": false, "formation_energy_ev_per_atom": -0.169, "r2scan_gap_ev": null, "r2scan_gap_without_tail_states_ev": 1.812, "hse06_gap_ev": null, "hse06_gap_without_tail_states_ev": 2.358, "relaxation": {"converged": true, "largest_force_left_ev_per_angstrom": 0.035}, "structure_from_the_learned_potential": {"cubic_cell_side_angstrom": 13.472, "positions_angstrom": {"Ge": [[1.463, 12.769, 3.839], [2.087, 10.697, 1.073], [5.51, 9.567, 8.974], [11.146, 4.876, 4.934], [9.466, 3.203, 7.875], [11.405, 11.158, 11.146]], "Sb": [[9.322, 0.985, 4.28], [8.58, 10.2, 5.105], [10.296, 7.623, 7.74], [12.523, 12.581, 6.063], [0.755, 4.695, 13.347], [6.153, 1.185, 1.642], [1.867, 5.951, 8.341], [4.518, 2.462, 6.845], [13.009, 7.703, 1.531], [2.333, 5.528, 4.562], [1.772, 12.815, 11.544], [8.062, 7.687, 2.233]], "Se": [[12.262, 6.579, 6.38], [8.767, 5.625, 5.257], [11.529, 10.215, 13.326], [0.316, 1.062, 4.886], [7.338, 8.219, 9.677], [12.178, 3.889, 10.204], [4.225, 3.666, 0.281], [2.29, 2.078, 8.162], [13.441, 5.219, 2.309], [12.815, 10.196, 9.455], [8.838, 1.208, 9.022], [3.489, 8.558, 9.766], [0.374, 7.124, 12.615], [6.909, 8.29, 5.888], [4.792, 1.477, 10.546], [4.452, 11.051, 3.575], [0.898, 3.738, 7.268], [2.831, 3.07, 3.768], [6.337, 6.098, 9.458], [1.774, 8.764, 2.411], [9.773, 6.307, 0.824], [10.082, 4.799, 9.562], [0.767, 12.612, 1.582], [10.011, 8.596, 3.66], [7.664, 3.979, 6.533], [5.305, 13.442, 7.08], [2.482, 12.2, 9.099], [11.225, 2.774, 6.382], [12.064, 8.013, 9.686], [10.999, 0.293, 8.925], [7.8, 2.357, 13.383], [5.283, 9.848, 6.618], [1.645, 10.31, 12.269], [9.404, 7.171, 12.143], [3.882, 5.819, 6.679], [11.895, 3.76, 12.512], [7.735, 12.983, 2.825], [11.654, 0.059, 11.166], [10.855, 12.362, 4.055], [3.791, 13.275, 3.983], [7.871, 9.824, 0.715], [3.035, 4.929, 10.451], [4.117, 13.202, 12.494], [10.512, 2.423, 2.439], [4.906, 7.137, 12.84], [9.783, 1.28, 0.529], [4.441, 11.131, 1.22], [6.062, 11.575, 10.082], [4.241, 6.272, 2.939], [6.024, 5.098, 13.199], [0.826, 10.913, 5.136], [9.149, 10.629, 10.792], [5.905, 2.97, 8.996], [6.423, 3.192, 3.323], [10.234, 10.17, 7.1]], "Si": [[9.498, 9.388, 12.677], [4.578, 13.087, 9.202], [4.472, 4.058, 2.54], [4.472, 6.683, 10.645]]}}, "structure_relaxed_by_dft": {"cubic_cell_side_angstrom": 13.472, "positions_angstrom": {"Ge": [[1.847, 12.984, 3.996], [2.173, 10.341, 1.314], [5.483, 9.604, 9.059], [10.382, 4.568, 5.073], [9.016, 2.972, 8.237], [11.525, 10.797, 10.838]], "Sb": [[9.369, 0.857, 4.348], [8.838, 10.378, 5.339], [10.397, 7.381, 7.309], [12.971, 13.308, 6.301], [0.993, 4.767, 13.305], [6.907, 1.21, 1.205], [1.718, 6.154, 7.875], [3.938, 2.2, 6.982], [12.829, 7.599, 1.499], [2.686, 5.605, 4.224], [1.326, 12.724, 12.087], [7.946, 8.156, 2.211]], "Se": [[12.075, 6.168, 5.542], [8.372, 5.562, 4.867], [11.47, 10.213, 13.175], [0.69, 1.451, 4.664], [7.142, 8.076, 9.785], [12.242, 3.799, 9.971], [4.982, 3.831, 0.124], [1.706, 2.208, 8.334], [13.307, 5.115, 2.158], [13.073, 9.573, 9.463], [8.35, 0.829, 9.103], [3.301, 8.68, 9.398], [0.1, 7.033, 12.54], [7.107, 8.469, 5.923], [4.558, 1.28, 11.03], [4.664, 11.098, 3.72], [0.56, 3.925, 7.156], [2.926, 3.204, 3.168], [5.916, 6.08, 9.478], [1.68, 8.431, 2.576], [9.674, 6.518, 1.064], [9.95, 4.526, 9.83], [0.935, 12.312, 1.888], [9.972, 9.294, 3.293], [7.104, 3.922, 7.186], [4.732, 13.213, 7.474], [2.005, 12.476, 9.588], [10.743, 2.662, 6.614], [12.038, 7.473, 9.409], [10.277, 13.122, 8.545], [8.411, 3.153, 0.194], [5.633, 10.153, 6.73], [1.803, 10.171, 12.475], [9.542, 7.009, 12.247], [3.901, 5.594, 6.541], [12.87, 2.949, 12.068], [8.75, 13.149, 2.113], [11.795, 13.146, 10.371], [11.236, 12.554, 4.445], [4.181, 13.416, 3.829], [7.605, 9.753, 0.188], [2.451, 5.218, 10.204], [3.502, 0.373, 12.971], [10.923, 2.824, 3.315], [4.346, 7.335, 12.743], [10.565, 2.83, 0.897], [4.523, 10.671, 1.429], [5.665, 11.403, 10.592], [4.99, 6.129, 3.108], [6.12, 5.854, 13.145], [1.232, 11.458, 5.692], [9.258, 10.29, 10.435], [5.54, 3.093, 8.861], [6.589, 2.674, 3.343], [10.889, 9.828, 6.831]], "Si": [[9.468, 9.295, 12.483], [4.243, 12.925, 9.664], [4.935, 3.97, 2.44], [4.032, 6.833, 10.518]]}}, "notes_on_the_results": {"why_null": "Values of r2scan_gap_ev and hse06_gap_ev that aren't known to be sound are left out."}, "run_times": ["the first learned potential's quench at 0.5 K/ps in LAMMPS, 4 melts to a run, 4 runs (400 atoms): 5,887 to 6,100 s each on 4 vCPUs (AMD EPYC).", "the second learned potential's quench at 0.5 K/ps in LAMMPS, 16 melts to a run: 5,983 s on 16 vCPUs (AMD EPYC).", "the second learned potential's quench of small cells in LAMMPS, 6 cells to a run: 122 s on 8 vCPUs (AMD EPYC).", "r²SCAN-D3 relaxation of the atoms in the DFT code, 6 cells to a run: 990 s on 16 vCPUs (Intel Xeon).", "HSE06 single point, 6 cells to a run: 171 s on 16 vCPUs (AMD EPYC).", "r²SCAN-D3 single point, 6 cells to a run: 71 s on 16 vCPUs (AMD EPYC)."]}